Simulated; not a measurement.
{"material": "R-3m KPrS₂(0001) on P-3m1 SrZn₂P₂(0001)", "family": "junctions of semiconductors and insulators", "design": {"substrate": "SrZn2P2", "film": "KPrS2", "fit": 1}, "method": "One abrupt interface between two stoichiometric slabs in vacuum, at 0 K, with the film strained to the substrate. Indices are on the axes of each space group's standard setting. Each crystal was relaxed beforehand in r²SCAN+rVV10 in VASP. The learned potential PET-MAD ranked its faces and endings, and with D3 chose the arrangement, and but for magnetic metals and some other magnets set the film's thinning and inner displacements and each slab's far face, which DFT holds as they are. r²SCAN+rVV10 in our DFT code (PAW, 480 eV, dipole correction) relaxed up to 6 Å on each side of the interface, and the same atoms of each slab alone, for up to three pairs of endings. The values are those of the pair with the highest work of separation less the cost of its two cuts, which is the potential's less what the bare slabs gain in DFT. Band edges are those of the unstrained bulk crystals in HSE06, plus any spin–orbit shift from r²SCAN in VASP, lined up by the atoms' potentials in each slab's middle, and followed to the interface along any field there.", "check_against_measurements": {"summary": "The valence offsets were compared with published measurements on 103 pairs, whatever face was measured, and the conduction offsets on 40, many of them derived from measured gaps. They were 0.91 and 0.93 eV off (root mean square). Half of the valence offsets were within 0.38 eV, but 19 missed by over 1 eV, and the worst by 3.9 eV. Sorted afterwards, those with a face that is said to be made neutral by a partly filled plane, or with a warning of a field, did no better than predicting no change, and those with a gap of over 6 eV were about 1.2 eV off. The work and the dipole are unchecked. About a fifth of the library was added after this comparison: most of its magnets, ordered alloys and semimetals, every crystal of over 24 atoms, and those with Pr, Nd or a noble gas.", "properties": {"valence offset": {"bar": "missed, with a mean error in a change of 0.92 eV, against a bar of 0.35 and 1.76 for predicting no change", "least_change_taken_as_resolved": "0.95 eV"}, "conduction offset": {"bar": "missed, with a mean error in a change of 0.70 eV, against a bar of 0.35 and 1.42 for predicting no change", "least_change_taken_as_resolved": "0.95 eV"}}}, "warnings": ["The 4f electrons of Pr are held in the core, as for a trivalent atom, by pslibrary's PAW files with an added f projector that was set by agreement with VASP.", "In real KPrS₂, 4f levels can lie inside this gap, which may then be narrower, and neither code has them.", "Nothing tests how far the two crystals would react in time, or whether this interface could be grown. Other faces, endings or oxygen contents can give very different values."], "caution": "Some of these results are doubtful; see the notes after them.", "substrate": {"formula": "SrZn2P2", "space_group": "P-3m1", "lattice_lengths_A": [4.068, 4.068, 7.079], "face": "(0001)", "cells_in_the_ending": 1, "outer_planes_before_relaxing": "Zn, P at 0.7 Å, Sr at 2.6 Å", "on_the_relaxed_bare_face": "each element's outermost atom lies at a depth of 0.0 Å for Zn, 0.3 Å for P and 2.4 Å for Sr", "hse06_gap_eV": 1.45, "r2scan_rvv10_gap_without_spin_orbit_coupling_eV": 1.05, "spin_orbit_coupling_included": true, "bare_ionisation_energy_eV": 5.01, "bare_electron_affinity_eV": 3.57}, "film": {"formula": "KPrS2", "space_group": "R-3m", "lattice_lengths_A": [4.207, 4.207, 21.896], "face": "(0001)", "cells_in_the_ending": 2, "outer_planes_before_relaxing": "K, S₂ at 2.1 Å", "on_the_relaxed_bare_face": "each element's outermost atom lies at a depth of 0.0 Å for K, 1.8 Å for S and 3.4 Å for Pr", "note": "The lattice lengths are the unstrained crystal's, and the bare levels the strained film's.", "hse06_gap_eV": 3.08, "r2scan_rvv10_gap_without_spin_orbit_coupling_eV": 2.54, "spin_orbit_coupling_included": true, "bare_ionisation_energy_eV": 2.53, "bare_electron_affinity_eV": -0.55}, "fit": "2 cells of KPrS₂(0001) on 2 of SrZn₂P₂(0001), with [1-210] along [11-20], in 28.7 Å² and 64 atoms; the film is strained by −3.3% and −3.3% in the plane and +2.9% along its normal", "values": {"valence_offset_eV": 0.86, "conduction_offset_eV": 2.49, "work_of_separation_J_per_m2": 0.33, "shortest_distance_across_A": 3.32, "interface_dipole_eV": -1.63, "alignment": "staggered (type II), with the lower conduction edge in SrZn₂P₂ and the higher valence edge in KPrS₂"}, "standard_errors": {}, "definitions": {"valence_offset_eV": "The film's valence edge less the substrate's.", "conduction_offset_eV": "The film's conduction edge less the substrate's.", "work_of_separation_J_per_m2": "The energy to part the interface into two relaxed slabs, with the film still strained.", "shortest_distance_across_A": "The shortest distance between an atom of the substrate and one of the film.", "interface_dipole_eV": "How far joining raises the film's levels against the substrate's, from where a common vacuum level puts them."}, "search": ["the learned potential PET-MAD, with D3's dispersion, relaxed 32 placings, and has a work of separation of 0.49 J/m² for this one", "SrZn₂P₂ ends, before relaxing and in one cell of its face, in Zn, P at 0.7 Å, Sr at 2.6 Å", "KPrS₂(0001) is made neutral by a partly filled outer plane, and ends, before relaxing and in 2 cells of its face, in K, S₂ at 2.1 Å", "the potential has no spin, and was given La in place of Pr"], "other_endings": [], "bonding": "shortest distance across 3.32 Å (K–Zn, the film's atom first); contacts within 1.17 times their covalent radii and 0.7 Å of both atoms' shortest: K–Zn 10.5 per nm² at 3.32–3.33 Å, K–P 10.5 per nm² at 3.53–3.57 Å", "structure": {"cell_A": [[4.068, 0.0, 0.0], [0.0, 7.046, 0.0], [0.0, 0.0, 64.0]], "symbols": "Zn P Sr P Zn Zn P Sr P Zn Zn P Sr P Zn Zn P Sr P Zn Zn P Sr P Zn Zn P Sr P Zn Zn P Sr P Zn Zn P Sr P Zn K S S Pr Pr S S K K S S Pr Pr S S K K S S Pr Pr S S K", "substrate_atoms": 40, "positions_from_the_learned_potential_A": [[2.03, 1.18, 6.88], [4.06, 2.35, 7.23], [4.07, 0.0, 9.29], [2.03, 1.17, 11.23], [-0.0, 2.35, 11.89], [2.03, 1.17, 13.73], [-0.0, 2.35, 14.4], [0.0, 0.0, 16.35], [2.03, 1.17, 18.3], [-0.0, 2.35, 18.97], [2.03, 1.17, 20.81], [-0.0, 2.35, 21.48], [0.0, 0.0, 23.43], [2.03, 1.17, 25.38], [-0.0, 2.35, 26.05], [2.03, 1.17, 27.89], [4.07, 2.35, 28.57], [4.07, 0.02, 30.46], [2.03, 1.17, 32.65], [4.07, 2.38, 32.95], [4.07, 4.7, 6.88], [2.03, 5.87, 7.23], [2.03, 3.52, 9.29], [4.07, 4.7, 11.23], [2.03, 5.87, 11.89], [4.07, 4.7, 13.73], [2.03, 5.87, 14.4], [2.03, 3.52, 16.35], [4.07, 4.7, 18.3], [2.03, 5.87, 18.97], [4.07, 4.7, 20.81], [2.03, 5.87, 21.48], [2.03, 3.52, 23.43], [4.07, 4.7, 25.38], [2.03, 5.87, 26.05], [4.07, 4.7, 27.89], [2.03, 5.87, 28.58], [2.03, 3.51, 30.46], [0.0, 4.7, 32.56], [2.04, 5.84, 32.8], [0.02, 6.92, 57.12], [2.05, 1.06, 55.31], [0.02, 4.61, 55.26], [0.01, 2.27, 53.68], [2.05, 5.76, 53.62], [2.05, 3.41, 52.01], [0.01, 6.97, 52.01], [2.05, 1.08, 49.91], [0.01, 4.6, 49.91], [0.01, 2.25, 47.78], [2.05, 5.78, 47.78], [2.05, 3.43, 46.16], [0.01, 6.95, 46.16], [0.01, 4.6, 44.54], [2.05, 1.08, 44.54], [0.01, 2.25, 42.4], [2.05, 5.77, 42.4], [2.04, 3.44, 40.35], [0.01, 6.94, 40.34], [0.01, 4.58, 38.67], [2.04, 1.09, 38.7], [2.04, 5.77, 37.09], [0.01, 2.25, 37.09], [0.0, 6.95, 35.25]], "relaxed_positions_A": [[2.03, 1.18, 6.88], [4.06, 2.35, 7.23], [4.07, 0.0, 9.29], [2.03, 1.17, 11.23], [0.0, 2.35, 11.89], [2.03, 1.17, 13.73], [0.0, 2.35, 14.4], [0.0, 0.0, 16.35], [2.03, 1.17, 18.3], [0.0, 2.35, 18.97], [2.03, 1.17, 20.81], [0.0, 2.35, 21.48], [0.0, 0.0, 23.43], [2.03, 1.17, 25.38], [0.0, 2.35, 26.05], [2.03, 1.17, 27.89], [4.07, 2.35, 28.56], [4.07, 0.02, 30.52], [2.04, 1.18, 32.63], [4.07, 2.39, 33.08], [4.07, 4.7, 6.88], [2.03, 5.87, 7.23], [2.03, 3.52, 9.29], [4.07, 4.7, 11.23], [2.03, 5.87, 11.89], [4.07, 4.7, 13.73], [2.03, 5.87, 14.4], [2.03, 3.52, 16.35], [4.07, 4.7, 18.3], [2.03, 5.87, 18.97], [4.07, 4.7, 20.81], [2.03, 5.87, 21.48], [2.03, 3.52, 23.43], [4.07, 4.7, 25.38], [2.03, 5.87, 26.05], [4.07, 4.7, 27.89], [2.03, 5.87, 28.57], [2.03, 3.5, 30.52], [0.0, 4.7, 32.53], [2.04, 5.84, 32.88], [0.01, 6.92, 57.08], [2.04, 1.07, 55.28], [0.01, 4.62, 55.22], [0.01, 2.27, 53.64], [2.04, 5.76, 53.58], [2.04, 3.41, 51.97], [0.01, 6.97, 51.97], [2.04, 1.08, 49.88], [0.01, 4.6, 49.88], [0.01, 2.25, 47.74], [2.04, 5.78, 47.74], [2.04, 3.43, 46.12], [0.01, 6.95, 46.12], [0.01, 4.6, 44.5], [2.04, 1.08, 44.5], [0.01, 2.25, 42.36], [2.04, 5.78, 42.36], [2.04, 3.43, 40.24], [0.01, 6.95, 40.22], [0.01, 4.58, 38.62], [2.04, 1.1, 38.62], [2.04, 5.76, 37.03], [0.01, 2.27, 36.99], [0.01, 6.93, 35.27]], "largest_force_eV_per_A": 0.026}, "notes_on_the_results": {"warnings": ["KPrS₂'s bare levels, and so the dipole, are those of its partly filled plane, and may be far from a real surface's. So may the line-up, where the crystals hardly bond."]}, "run_times": ["structure search with the learned potential PET-MAD and D3 (64 atoms): 96 s on 16 vCPUs (AMD EPYC).", "r²SCAN+rVV10 potentials and edges of a bulk crystal in our DFT code, 2 runs (4 to 5 atoms): 5 s each on 16 vCPUs (AMD EPYC).", "HSE06 band edges of a bulk crystal in our DFT code (5 atoms): 10 s on 16 vCPUs (Intel Xeon).", "HSE06 band edges of a bulk crystal in our DFT code (4 atoms): 12 s on 16 vCPUs (AMD EPYC).", "r²SCAN+rVV10 relaxation of a slab in our DFT code, 3 runs (24 to 64 atoms): 32 to 226 s each on 16 vCPUs (AMD EPYC).", "r²SCAN+rVV10 single point of a slab in our DFT code, 3 runs (24 to 64 atoms): 21 to 144 s each on 16 vCPUs (AMD EPYC)."]}